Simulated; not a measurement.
{"series": "Adsorption of compounds of Ta on fluorinated bixbyite In₂O₃(111), with 3.4 bridging F per nm²", "what_changes": "the ligands", "about": "These values are gathered from the members' own records, and the series may have further members that aren't given here. A pair of members is compared in the methods that have both. The methods disagree on it if two put it in opposite orders, each by more than any stated margin, and it's otherwise too close to tell if one is within that margin. Signs are counted likewise. A percentage is null where the mean size is within the margin. Agreement between methods doesn't show that they're right.", "quantities": [{"quantity": "adsorption energy, in eV", "methods_and_checks": ["Plane-wave PAW DFT, with one adsorbate in a periodic slab's cell. A learned potential proposed the poses, r²SCAN+rVV10 relaxed the best, and the other functionals took its lowest structure, which they relaxed again on metals and left as it was elsewhere, so another form may be lower in them. Each value is for the lowest structure found in which the adsorbate stays whole, counted from the clean slab and the free adsorbate, and is negative for binding. A member that reacted in every start, or in effect in its lowest structure, is missing. Reactions weren't searched for and no barrier was calculated, so a member with no remark on a lower product may be only metastable too. Members can also differ in their cell, as each one's coverage shows, and unlike surfaces in their slab's thickness and in how fully they're ended."], "members": [{"member": "TaCl5", "note": "0.6 per nm²; Ta bonded to the surface's O at 1.92 Å, with 1 In–O bond of the slab opened; its class is unchecked against measurements", "r²SCAN+rVV10": -2.27, "rev-vdW-DF2": -1.68, "RPBE-D3": -1.43, "HSE06-D3": -2.41, "ωB97M-V": -2.4}, {"member": "Ta(NMe2)5", "note": "0.6 per nm²; Ta bonded to the surface's F at 2.10 Å, with 1 In–F bond of the slab opened; its class is unchecked against measurements", "r²SCAN+rVV10": -2.1, "rev-vdW-DF2": -1.46, "RPBE-D3": -1.3, "HSE06-D3": -2.03, "ωB97M-V": -2.17}, {"member": "Ta(NtBu)(NEt2)3", "note": "0.6 per nm²; Ta bonded to the surface's F at 2.16 Å, with 1 In–F bond of the slab opened; its class is unchecked against measurements", "r²SCAN+rVV10": -1.83, "rev-vdW-DF2": -1.16, "RPBE-D3": -0.96, "HSE06-D3": -1.8, "ωB97M-V": -1.99}], "agreement": {"margin": 0.05, "all methods": {"on_each_member's_sign": {"agree": 3, "disagree": 0}, "on_each_pair's_order": {"agree": 3, "disagree": 0}}, "rev-vdW-DF2 against r²SCAN+rVV10": {"on_each_member's_sign": {"agree": 3, "disagree": 0}, "on_each_pair's_order": {"agree": 3, "disagree": 0}, "mean_difference": 0.633, "mean_absolute_difference_as_percent_of_the_mean_size": 30.6, "mean_absolute_difference_in_changes_between_members_as_percent_of_their_mean_size": 18.2}, "RPBE-D3 against r²SCAN+rVV10": {"on_each_member's_sign": {"agree": 3, "disagree": 0}, "on_each_pair's_order": {"agree": 3, "disagree": 0}, "mean_difference": 0.837, "mean_absolute_difference_as_percent_of_the_mean_size": 40.5, "mean_absolute_difference_in_changes_between_members_as_percent_of_their_mean_size": 15.9}, "HSE06-D3 against r²SCAN+rVV10": {"on_each_member's_sign": {"agree": 3, "disagree": 0}, "on_each_pair's_order": {"agree": 3, "disagree": 0}, "mean_difference": -0.0133, "mean_absolute_difference_as_percent_of_the_mean_size": 3.9, "mean_absolute_difference_in_changes_between_members_as_percent_of_their_mean_size": 47.7}, "ωB97M-V against r²SCAN+rVV10": {"on_each_member's_sign": {"agree": 3, "disagree": 0}, "on_each_pair's_order": {"agree": 3, "disagree": 0}, "mean_difference": -0.12, "mean_absolute_difference_as_percent_of_the_mean_size": 5.8, "mean_absolute_difference_in_changes_between_members_as_percent_of_their_mean_size": 20.5}}}]}